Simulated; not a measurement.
{"material": "Fd-3m Ge(100) on I4/mmm Sr₂ZnN₂(001)", "family": "junctions of semiconductors and insulators", "design": {"substrate": "Sr2ZnN2", "film": "Ge", "fit": 1}, "method": "One abrupt interface between two stoichiometric slabs in vacuum, at 0 K, with the film strained to the substrate. Indices are on the axes of each space group's standard setting. Each crystal was relaxed beforehand in r²SCAN+rVV10 in VASP. The learned potential PET-MAD ranked its faces and endings, and with D3 chose the arrangement, and but for magnetic metals and some other magnets set the film's thinning and inner displacements and each slab's far face, which DFT holds as they are. r²SCAN+rVV10 in our DFT code (PAW, 480 eV, dipole correction) relaxed up to 6 Å on each side of the interface, and the same atoms of each slab alone, for up to three pairs of endings. The values are those of the pair with the highest work of separation less the cost of its two cuts, which is the potential's less what the bare slabs gain in DFT. Band edges are those of the unstrained bulk crystals in HSE06, plus any spin–orbit shift from r²SCAN in VASP, lined up by the atoms' potentials in each slab's middle, and followed to the interface along any field there.", "check_against_measurements": {"summary": "The valence offsets were compared with published measurements on 103 pairs, whatever face was measured, and the conduction offsets on 40, many of them derived from measured gaps. They were 0.91 and 0.93 eV off (root mean square). Half of the valence offsets were within 0.38 eV, but 19 missed by over 1 eV, and the worst by 3.9 eV. Sorted afterwards, those with a face that is said to be made neutral by a partly filled plane, or with a warning of a field, did no better than predicting no change, and those with a gap of over 6 eV were about 1.2 eV off. The work and the dipole are unchecked. About a fifth of the library was added after this comparison: most of its magnets, ordered alloys and semimetals, every crystal of over 24 atoms, and those with Pr, Nd or a noble gas.", "properties": {"valence offset": {"bar": "missed, with a mean error in a change of 0.92 eV, against a bar of 0.35 and 1.76 for predicting no change", "least_change_taken_as_resolved": "0.95 eV"}, "conduction offset": {"bar": "missed, with a mean error in a change of 0.70 eV, against a bar of 0.35 and 1.42 for predicting no change", "least_change_taken_as_resolved": "0.95 eV"}}}, "known_limit": "Our DFT code often warns that a k-mesh, which is shifted off Γ, lacks the crystal's symmetry. For 107 bulk crystals with that warning, the HSE06 gaps were within 0.1 eV of VASP's. Its effect on the slabs is untested.", "warnings": ["Nothing tests how far the two crystals would react in time, or whether this interface could be grown. Other faces, endings or oxygen contents can give very different values."], "caution": "Some of these results are doubtful; see the notes after them.", "substrate": {"formula": "Sr2ZnN2", "space_group": "I4/mmm", "lattice_lengths_A": [3.841, 3.841, 12.784], "face": "(001)", "cells_in_the_ending": 1, "outer_planes_before_relaxing": "SrN, Zn at 2.0 Å", "on_the_relaxed_bare_face": "each element's outermost atom lies at a depth of 0.0 Å for Sr, 0.2 Å for N and 2.1 Å for Zn", "hse06_gap_eV": 1.62, "r2scan_rvv10_gap_without_spin_orbit_coupling_eV": 1.08, "spin_orbit_coupling_included": true, "bare_ionisation_energy_eV": 2.22, "bare_electron_affinity_eV": 0.6}, "film": {"formula": "Ge", "space_group": "Fd-3m", "lattice_lengths_A": [5.658, 5.658, 5.658], "face": "(100)", "cells_in_the_ending": 1, "outer_planes_before_relaxing": "Ge, Ge at 1.4 Å, Ge at 2.8 Å", "note": "The lattice lengths are the unstrained crystal's, and the bare levels the strained film's.", "hse06_gap_eV": 0.67, "r2scan_rvv10_gap_without_spin_orbit_coupling_eV": 0.44, "spin_orbit_coupling_included": true, "bare_ionisation_energy_eV": 4.61, "bare_electron_affinity_eV": 3.94}, "fit": "1 cell of Ge(100) on 1 of Sr₂ZnN₂(001), with [01-1] along [010], in 14.8 Å² and 38 atoms; the film is strained by −4.0% and −4.0% in the plane and +3.6% along its normal", "values": {"valence_offset_eV": 1.51, "conduction_offset_eV": 0.56, "work_of_separation_J_per_m2": 1.77, "shortest_distance_across_A": 2.0, "interface_dipole_eV": 3.91, "alignment": "staggered (type II), with the lower conduction edge in Sr₂ZnN₂ and the higher valence edge in Ge"}, "standard_errors": {"valence_offset_eV": 0.07, "conduction_offset_eV": 0.07, "interface_dipole_eV": 0.07}, "definitions": {"valence_offset_eV": "The film's valence edge less the substrate's.", "conduction_offset_eV": "The film's conduction edge less the substrate's.", "work_of_separation_J_per_m2": "The energy to part the interface into two relaxed slabs, with the film still strained.", "shortest_distance_across_A": "The shortest distance between an atom of the substrate and one of the film.", "interface_dipole_eV": "How far joining raises the film's levels against the substrate's, from where a common vacuum level puts them.", "standard_errors": "Rough allowances for tied endings, a field in a slab, charge in r²SCAN's bands or a semimetal's gap on the k-mesh. They aren't statistical, and leave out the method's own error."}, "search": ["the learned potential PET-MAD, with D3's dispersion, relaxed 32 placings, and has a work of separation of 1.85 J/m² for this one", "Sr₂ZnN₂ ends, before relaxing and in one cell of its face, in SrN, Zn at 2.0 Å", "Ge ends, before relaxing and in one cell of its face, in Ge, Ge at 1.4 Å, Ge at 2.8 Å", "the far face of Ge, away from the interface, is capped with hydrogen, which the count of atoms includes"], "other_endings": [], "bonding": "shortest distance across 2.00 Å (Ge–N, the film's atom first); contacts within 1.17 times their covalent radii and 0.7 Å of both atoms' shortest: Ge–N 6.8 per nm² at 2.00 Å, Ge–Sr 6.8 per nm² at 3.29 Å", "structure": {"cell_A": [[3.841, 0.0, 0.0], [0.0, 3.841, 0.0], [0.0, 0.0, 61.44]], "symbols": "Sr N Zn N Sr Sr N Zn N Sr Sr N Zn N Sr Sr N Zn N Sr Ge Ge Ge Ge Ge Ge Ge Ge Ge Ge Ge Ge Ge Ge Ge Ge H H", "substrate_atoms": 20, "positions_from_the_learned_potential_A": [[0.01, 0.0, 6.84], [1.92, 1.92, 7.13], [1.92, 1.92, 8.95], [1.92, 1.92, 10.78], [3.84, 3.84, 10.96], [1.92, 1.92, 13.3], [3.84, 3.84, 13.5], [3.84, 3.84, 15.32], [3.84, 3.84, 17.15], [1.92, 1.92, 17.35], [3.84, 3.84, 19.69], [1.92, 1.92, 19.89], [1.92, 1.92, 21.72], [1.92, 1.92, 23.54], [3.84, 3.84, 23.74], [1.92, 1.91, 26.06], [0.0, 0.01, 26.3], [3.84, 3.81, 28.09], [3.82, 3.66, 29.92], [1.91, 1.93, 30.13], [3.83, 1.3, 53.63], [1.91, 1.28, 52.2], [1.91, 3.2, 50.74], [3.83, 3.2, 49.28], [3.82, 1.28, 47.81], [1.9, 1.28, 46.35], [1.9, 3.2, 44.88], [3.82, 3.2, 43.42], [3.82, 1.28, 41.95], [1.9, 1.28, 40.49], [1.9, 3.2, 39.02], [3.82, 3.2, 37.56], [3.83, 1.28, 36.09], [1.91, 1.25, 34.62], [1.91, 3.19, 33.1], [3.83, 0.25, 31.81], [3.83, 0.14, 54.6], [3.83, 2.48, 54.56]], "relaxed_positions_A": [[0.01, 0.0, 6.84], [1.92, 1.92, 7.13], [1.92, 1.92, 8.95], [1.92, 1.92, 10.78], [3.84, 3.84, 10.96], [1.92, 1.92, 13.3], [3.84, 3.84, 13.5], [3.84, 3.84, 15.32], [3.84, 3.84, 17.15], [1.92, 1.92, 17.35], [3.84, 3.84, 19.69], [1.92, 1.92, 19.89], [1.92, 1.92, 21.72], [1.92, 1.92, 23.54], [3.84, 3.84, 23.74], [1.92, 1.9, 26.07], [-0.0, 0.01, 26.28], [3.84, 3.75, 28.09], [3.83, 3.62, 29.91], [1.91, 1.87, 30.16], [3.84, 1.36, 53.65], [1.92, 1.34, 52.22], [1.92, 3.26, 50.77], [3.84, 3.26, 49.3], [3.83, 1.34, 47.84], [1.91, 1.34, 46.38], [1.91, 3.26, 44.91], [3.83, 3.26, 43.44], [3.83, 1.34, 41.98], [1.91, 1.34, 40.51], [1.91, 3.26, 39.05], [3.83, 3.26, 37.58], [3.83, 1.34, 36.12], [1.91, 1.32, 34.65], [1.91, 3.24, 33.15], [3.83, 0.25, 31.85], [3.84, 0.2, 54.63], [3.83, 2.54, 54.59]], "largest_force_eV_per_A": 0.017}, "notes_on_the_results": {"warnings": ["The slab of Sr₂ZnN₂ carries a field, by which its levels are put 0.48 eV lower at the interface than in its middle. The values are less sure for that.", "Alone, the slab of Sr₂ZnN₂ has states deep in its gap, as a face that isn't fully reconstructed does. Its bare levels, the dipole and the work may therefore be far from a real surface's, and so may the line-up where the crystals hardly bond.", "Alone, the slab of Ge has states deep in its gap, as a face that isn't fully reconstructed does. Its bare levels, the dipole and the work may therefore be far from a real surface's, and so may the line-up where the crystals hardly bond."]}, "run_times": ["structure search with the learned potential PET-MAD and D3 (38 atoms): 105 s on 16 vCPUs (AMD EPYC).", "r²SCAN+rVV10 potentials and edges of a bulk crystal in our DFT code, 2 runs (2 to 5 atoms): 3 to 4 s each on 16 vCPUs (AMD EPYC).", "HSE06 band edges of a bulk crystal in our DFT code, 2 runs (2 to 5 atoms): 4 to 6 s each on 16 vCPUs (AMD EPYC).", "r²SCAN+rVV10 relaxation of a slab in our DFT code (38 atoms): 597 s on 16 vCPUs (Intel Xeon).", "r²SCAN+rVV10 single point of a slab in our DFT code (38 atoms): 219 s on 16 vCPUs (Intel Xeon).", "r²SCAN+rVV10 relaxation of a slab in our DFT code, 2 runs (18 to 20 atoms): 20 to 69 s each on 16 vCPUs (AMD EPYC, Intel Xeon).", "r²SCAN+rVV10 single point of a slab in our DFT code, 2 runs (18 to 20 atoms): 9 to 16 s each on 16 vCPUs (AMD EPYC, Intel Xeon)."]}